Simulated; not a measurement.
{"property": "nucleation of a metal on a surface: a small cluster, flat against heaped", "metal": "Al", "atoms": 4, "substrate": "α-cristobalite SiO₂(101) with 4.9 F per nm²", "series": ["Al clusters on α-cristobalite SiO₂(101) with 4.9 F per nm², by the number of atoms", "Clusters of 4 atoms on α-cristobalite SiO₂(101) with 4.9 F per nm², by the metal", "Clusters of 4 Al atoms, by the substrate"], "slab": "The slab was cut from the bulk crystal, with two sheets of tetrahedra. Its lowest layers are held at the bulk's places, and their cut bonds are capped with H. Its top was annealed with the learned potential PET-MAD-S 1.6, and r²SCAN+rVV10 then chose among several forms. Its cell has 104 atoms.", "method": "Plane-wave PAW DFT, with a dipole correction, a 2×2 k-mesh and 0.03 eV of Gaussian smearing, from which the energies are extrapolated to none. r²SCAN+rVV10 (cutoff 570 eV) chose the structures. PBEsol (510 eV) and rev-vdW-DF2 (510 eV) relaxed those again wherever they give a value, with no wider search. All are on r²SCAN+rVV10's lattice. HSE06+D3(BJ) (510 eV) gives single points on r²SCAN+rVV10's structures. In the DFT code each final energy had a search for lower electronic states with collinear spins, which doesn't try every magnetic order. There is no spin–orbit, zero-point or thermal term, and no vibrations were calculated. The free atom is in each method's lowest state, which needn't be the real atom's.", "search": "The learned potentials PET-MAD-S v1.6.0 and PET-OMat-S v1.0.0 (with D3) and a third one relaxed 450 random, grown and altered starts, and any that split or came within 4.3 Å of its periodic image was dropped. r²SCAN+rVV10 at 450 eV on a 1×1 k-mesh shifted off Γ began to relax 20 of their low structures, and went on with 9, of which 5 had the full settings. A potential also chose some of the relaxations' steps, but every structure here ends on DFT's own forces (at most 0.06 eV/Å, or 0.08 in the other relaxed methods).", "definitions": "A cluster is heaped if an atom sits on top of others, or stands over 1.2 Å above one and clearly further from the slab, so an upright one counts. Any other is called flat, and can be tilted, puckered or even three-dimensional. Either may be a saddle. One under which a bond of the slab has parted counts apart, as reacted. Reactions, alloying and defects weren't searched for. But for their difference, the energies are of the lower of flat and heaped, and a positive binding is a gain.", "known_errors": "This method missed our own marks against measurements. In r²SCAN+rVV10, dimers' binding on metals had a median error of 47% (0.09 eV; always guessing the measured median gives 34%), too strong in 6 of 14, with the right sign in 10 of 11 changes over 0.1 eV. Lone atoms' binding, nearly all on metals, had a median error of 26% (0.53 eV; always guessing the measured median gives 15%), too strong in 21 of 26, with the right sign in 48 of 62 changes over 0.1 eV. Whether the flat cluster of six is the lower gave the observed wetting in 50 of 59 pairs, and wrongly said 'wets' in 9 and 'does not wet' in 0, while guessing that metals alone are wetted gets 50. No nitride, silica or passivated face was among these. A search of twice the effort from another seed, on 25 random pairs of this sort, ended over 0.1 eV lower for 8 of 129 structures and as much higher for 1 (by at most 1.2 eV, or 11% of that one's binding against free atoms). It found 6 forms that the first hadn't, and missed 3. With a denser mesh (and a metal one layer thicker) or a wider sheet, the binding per atom of 12 clusters of four against free atoms moved by at most 0.09 eV (2%). Heaped less flat moved by at most 0.11 eV (10% of its mean size), but for one case whose new search missed the lowest heap, by 2.0 eV.", "doubts": ["Some of these results are doubtful; see the notes after them."], "energies_eV": {"heaped less flat, for the whole cluster (positive if flat is lower)": {"r²SCAN+rVV10": 0.04, "PBEsol": 0.03, "rev-vdW-DF2": 0.03, "HSE06+D3(BJ)": 0.06}, "binding per atom, against lone adatoms": {"r²SCAN+rVV10": 1.48, "PBEsol": 1.6, "rev-vdW-DF2": 1.32, "HSE06+D3(BJ)": 1.3}, "binding of the last atom, against a lone adatom": {"r²SCAN+rVV10": 2.09, "PBEsol": 2.28, "rev-vdW-DF2": 1.89}, "energy per atom over the bulk metal": {"r²SCAN+rVV10": 2.02, "PBEsol": 2.05, "rev-vdW-DF2": 1.77}, "binding per atom, against free atoms": {"r²SCAN+rVV10": 1.72, "PBEsol": 1.76, "rev-vdW-DF2": 1.57, "HSE06+D3(BJ)": 1.66}, "binding against two clusters, of 2 and 2 atoms": {"r²SCAN+rVV10": 3.0, "PBEsol": 3.28, "rev-vdW-DF2": 2.64, "HSE06+D3(BJ)": 2.47}}, "agreement_on_the_sign": {"heaped less flat, for the whole cluster (positive if flat is lower)": "too close to tell, as a value is within 0.05 eV of zero", "binding per atom, against lone adatoms": "all 4 methods agree"}, "reacted_over_the_lowest_intact_in_r²SCAN+rVV10_eV": -1.29, "structures_in_r²SCAN+rVV10": {"surface_cell_ang": [[12.86, 0.0], [-2.05, 12.69]], "flat": {"shape": "planar", "raised_atoms": 0, "distances_between_neighbours_ang": [2.53, 2.54, 2.57, 2.58, 2.81], "each_atom's_nearest_in_the_slab_ang": ["F 3.66", "F 3.34", "F 3.56", "F 3.50"], "heights_over_the_clean_slab's_highest_atom_but_H_ang": [2.22, 2.43, 2.19, 2.21], "largest_move_of_a_slab_atom_but_H_ang": 0.13, "bader_charge_e": 0.12, "atoms'_Hirshfeld_moments_muB": [-0.2, 0.2, -0.2, 0.2], "moment_of_the_cell_muB": 0.0, "highest_filled_and_lowest_empty_level_on_the_mesh_from_the_vacuum_eV": [-4.82, -3.95], "binding_within_the_cluster_lifted_off_and_frozen_eV": 6.52, "binding_of_that_frozen_cluster_to_the_slab_eV": 0.35, "distance_to_its_periodic_image_ang": 8.9, "atoms_from_its_middle_ang": ["Al -2.03 -0.66 -0.04", "Al -0.45 1.32 0.16", "Al 2.03 0.66 -0.07", "Al 0.45 -1.33 -0.05"], "nearest_slab_atoms_ang": ["F 0.60 2.47 -2.78", "F -1.22 -3.44 -2.28", "O 0.29 -1.88 -3.68", "F -4.95 -0.23 -2.26", "F 4.31 -0.80 -2.72", "F 4.18 2.94 -2.27"]}, "heaped": {"shape": "planar", "raised_atoms": 1, "distances_between_neighbours_ang": [2.54, 2.54, 2.55, 2.55, 2.8], "each_atom's_nearest_in_the_slab_ang": ["F 3.56", "F 3.64", "F 4.36", "F 3.57"], "heights_over_the_clean_slab's_highest_atom_but_H_ang": [1.55, 2.41, 3.66, 2.71], "largest_move_of_a_slab_atom_but_H_ang": 0.11, "bader_charge_e": 0.11, "atoms'_Hirshfeld_moments_muB": [0.6, 0.3, 0.7, 0.3], "moment_of_the_cell_muB": 2.0, "highest_filled_and_lowest_empty_level_on_the_mesh_from_the_vacuum_eV": [-4.79, -4.01], "binding_within_the_cluster_lifted_off_and_frozen_eV": 6.53, "binding_of_that_frozen_cluster_to_the_slab_eV": 0.3, "distance_to_its_periodic_image_ang": 9.4, "atoms_from_its_middle_ang": ["Al 0.87 -0.38 -1.03", "Al 0.67 2.00 -0.17", "Al -0.82 0.37 1.08", "Al -0.73 -1.99 0.13"], "nearest_slab_atoms_ang": ["F 2.86 1.76 -3.08", "F -2.77 -0.92 -2.60", "O -1.23 0.64 -3.98", "F 1.00 -4.08 -2.59", "O 2.51 -2.53 -3.98", "O 1.24 0.76 -4.90"]}, "reacted": {"shape": "planar", "distances_between_neighbours_ang": [2.45, 2.61, 2.66, 2.67, 3.03], "each_atom's_nearest_in_the_slab_ang": ["Si 2.88, O 3.29", "F 1.67", "Si 2.54", "F 3.52"], "heights_over_the_clean_slab's_highest_atom_but_H_ang": [1.37, 0.5, 0.89, 1.79], "slab_bonds_parted": {"F–Si": 1}, "largest_move_of_a_slab_atom_but_H_ang": 3.83, "bader_charge_e": 1.97, "atoms'_Hirshfeld_moments_muB": [0.0, 0.1, -0.1, 0.1], "moment_of_the_cell_muB": 0.0, "highest_filled_and_lowest_empty_level_on_the_mesh_from_the_vacuum_eV": [-4.72, -3.68], "distance_to_its_periodic_image_ang": 9.3, "atoms_from_its_middle_ang": ["Al -1.44 0.21 0.23", "Al 1.44 -0.17 -0.64", "Al -0.46 -1.99 -0.24", "Al 0.46 1.95 0.65"], "nearest_slab_atoms_ang": ["F 3.03 -0.62 -0.91", "O 0.91 0.31 -2.49", "Si -0.57 -0.63 -2.38", "F -0.68 -4.94 -1.58", "Si 1.78 1.16 -3.60", "O -1.69 0.40 -3.05", "O -0.36 -1.71 -3.63"]}}, "states_in_HSE06+D3(BJ)": {"flat": {"moment_of_the_cell_muB": 2.0, "highest_filled_and_lowest_empty_level_on_the_mesh_from_the_vacuum_eV": [-4.87, -3.81]}, "heaped": {"moment_of_the_cell_muB": 2.0, "highest_filled_and_lowest_empty_level_on_the_mesh_from_the_vacuum_eV": [-4.83, -3.81]}, "clean slab": {"band_edges_from_the_vacuum_on_a_2x2_mesh_through_Gamma_eV": [-10.29, -2.06]}, "D3's_part_of_heaped_less_flat_which_can_jump_with_coordination_eV": 0.05}, "lone_adatom": {"binding_against_the_free_atom_eV": {"r²SCAN+rVV10": 0.24, "PBEsol": 0.16, "rev-vdW-DF2": 0.25, "HSE06+D3(BJ)": 0.36}, "in_r²SCAN+rVV10": {"each_atom's_nearest_in_the_slab_ang": ["O 3.28"], "heights_over_the_clean_slab's_highest_atom_but_H_ang": [1.33], "largest_move_of_a_slab_atom_but_H_ang": 0.07, "bader_charge_e": 0.09, "atoms'_Hirshfeld_moments_muB": [0.9], "moment_of_the_cell_muB": 1.0, "highest_filled_and_lowest_empty_level_on_the_mesh_from_the_vacuum_eV": [-3.56, -2.72]}}, "free_atom's_unpaired_electrons": {"r²SCAN+rVV10": 1.0, "PBEsol": 1.0, "rev-vdW-DF2": 1.0, "HSE06+D3(BJ)": 1.0}, "bulk_metal_cohesive_energy_eV": {"r²SCAN+rVV10": 3.74, "PBEsol": 3.81, "rev-vdW-DF2": 3.35}, "clean_slab_in_r²SCAN+rVV10": {"band_edges_from_the_vacuum_on_a_2x2_mesh_through_Gamma_eV": [-9.39, -2.32]}, "other_runs": "Those of the lone adatom, the clean slab and the other references are in this pair's record of two atoms, and each smaller cluster's in its own.", "notes_on_the_results": {"doubts": ["With 2, 3 and 4 Al a reacted structure lies lower in r²SCAN+rVV10, so the intact ones that the energies use are only metastable."]}, "run_times": ["relaxations with a learned potential, and not DFT, 5 runs (108 atoms): 1 to 23 s each on one shared H100.", "search for a cluster's structures on the learned potential PET-MAD-S v1.6.0 (108 atoms): 518 s on 8 vCPUs (Intel Xeon).", "search for a cluster's structures on the learned potential PET-OMat-S v1.0.0 (108 atoms): 425 s on 8 vCPUs (AMD EPYC).", "r²SCAN+rVV10 points of a first look at a cluster, in the DFT code, 10 runs (108 atoms): 80 to 330 s each on 8 vCPUs (AMD EPYC, AMD EPYC 9755, Intel Xeon).", "r²SCAN+rVV10 points of a first look at a cluster (first steps chosen on PET-MAD-S v1.6.0, corrected to them), in the DFT code, 4 runs (108 atoms): 147 to 303 s each on 8 vCPUs (AMD EPYC).", "r²SCAN+rVV10 points of a first look at a cluster (first steps chosen on PET-OMat-S v1.0.0, corrected to them), in the DFT code, 6 runs (108 atoms): 144 to 558 s each on 8 vCPUs (AMD EPYC).", "r²SCAN+rVV10 points that relax a cluster, in the DFT code, 9 runs (108 atoms): 56 to 1,855 s each on 8 vCPUs (AMD EPYC, Intel Xeon).", "r²SCAN+rVV10 points that relax a cluster, with the search for lower states, in the DFT code, 5 runs (108 atoms): 659 to 2,298 s each on 16 vCPUs (AMD EPYC, Intel Xeon).", "PBEsol points that relax a cluster, with the search for lower states, in the DFT code, 2 runs (108 atoms): 291 to 432 s each on 16 vCPUs (AMD EPYC, Intel Xeon).", "rev-vdW-DF2 points that relax a cluster, with the search for lower states, in the DFT code, 2 runs (108 atoms): 337 to 1,347 s each on 16 vCPUs (AMD EPYC, AMD EPYC 9755).", "HSE06+D3(BJ) single point of a cluster on its slab, with the search for lower states, in the DFT code, 2 runs (108 atoms): 3,437 to 7,861 s each on 32 vCPUs (Intel Xeon).", "r²SCAN+rVV10 single points of a cluster lifted off its slab, with the search for lower states, in the DFT code, 2 runs (4 atoms): 87 to 104 s each on 8 vCPUs (AMD EPYC)."]}